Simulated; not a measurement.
{"formula": "Y2PtAl6Ge4", "space_group": "R-3m", "property": "Bader charges", "method": {"name": "r²SCAN, with Bader's analysis of the density", "program": "our DFT code", "known_error": "In our tests on over 100 crystals, our DFT code's and VASP's mean charges of an element differed by 0.01 e in the median, and by about 0.3 e at most, in perchlorates, where our DFT code's match a calculation with all the electrons."}, "notes": ["Sites are numbered by element in the order of the structure's list, and are given only where an element's atoms differ by 0.05 e or more.", "A Bader charge is not an oxidation state: in a salt it's usually smaller, and in an alloy it also counts how the atoms share the space.", "Our own script averages the atoms' charges, and gives any maximum of the density on a bond between two like atoms of a non-metal or metalloid to those atoms.", "Electrons between the atoms, as in an electride, count as an atom's unless the density has a maximum there.", "The values leave out spin–orbit coupling."], "structure": {"cell": {"a": 4.179, "c": 51.388}, "sites": [["Y", "6c", 0, 0, 0.4333], ["Pt", "3a", 0, 0, 0], ["Al", "6c", 0, 0, 0.0488], ["Al", "6c", 0, 0, 0.1847], ["Al", "6c", 0, 0, 0.3189], ["Ge", "6c", 0, 0, 0.1348], ["Ge", "6c", 0, 0, 0.2662]], "relaxed_in": "r²SCAN", "starting_structure": "a guess, made by putting other elements into another crystal's structure, and relaxing or resizing it with learned potentials"}, "values": {"mean_charges_e": {"Y": 1.68, "Pt": -4.54, "Al": 1.86, "Ge": -2.49}, "charges_of_unlike_sites_e": {"Al1": 1.82, "Al2": 1.78, "Al3": 1.98, "Ge1": -2.56, "Ge2": -2.43}, "mean_basin_volumes_Å3": {"Y": 16.5, "Pt": 40.0, "Al": 8.1, "Ge": 34.5}}, "ground_state": {"method": "r²SCAN", "program": "our DFT code", "energy_above_hull_meV_per_atom": 0, "magnetic_order": "none"}, "run_times": {"this_property": ["Our DFT code, r²SCAN single point with Bader charges (13 atoms, 361 k-points): 36 s on 4 vCPUs (AMD EPYC)."]}}